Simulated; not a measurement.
{"series": "Interstitial H at the 1/2⟨111⟩ edge dislocation in bcc elements", "what_changes": "the host", "about": "These values are gathered from the members' own records, and the series may have further members that aren't given here. A pair of members is compared in the methods that have both. The methods disagree on it if two put it in opposite orders, each by more than any stated margin, and it's otherwise too close to tell if one is within that margin. Signs are counted likewise. A percentage is null where the mean size is within the margin. Agreement between methods doesn't show that they're right.", "quantities": [{"quantity": "the binding energy at the best place found, in eV (positive for attraction)", "methods_and_checks": ["Plane-wave PAW DFT, on periodic arrays of dislocations 1 to 4 nm apart. PBEsol relaxed the structures, or RPBE those of Fe, Co and Ni, and the other methods are single points. This kind of calculation narrowly missed its check against measurements. r²SCAN gave 9 of 13 bindings within a factor of 1.5 (median error 18%), while H in Al, N in Fe, O in Ta and Ag in Al were 36 to 70% too weak. Differences between like cases had 13 of 16 signs right, but a median error of 53%, where 50% was allowed. That covers only the hosts Al, Fe, Ni, Cu, Ag, Ta and W."], "members": [{"member": "Fe", "note": "Its record lists doubts.", "RPBE": 0.31, "r²SCAN": 0.24}, {"member": "Nb", "PBEsol": 0.18, "r²SCAN": 0.16, "RPBE": 0.16}, {"member": "Mo", "PBEsol": 0.76, "r²SCAN": 0.74, "RPBE": 0.69}, {"member": "Ta", "PBEsol": 0.2, "r²SCAN": 0.18, "RPBE": 0.17}, {"member": "W", "PBEsol": 0.89, "r²SCAN": 0.88, "RPBE": 0.83}], "agreement": {"margin": 0.03, "r²SCAN against RPBE": {"on_each_member's_sign": {"agree": 5, "disagree": 0}, "on_each_pair's_order": {"agree": 9, "disagree": 0, "too_close_to_tell": 1}, "mean_difference": 0.008, "mean_absolute_difference_as_percent_of_the_mean_size": 8.3, "mean_absolute_difference_in_changes_between_members_as_percent_of_their_mean_size": 15.6}, "PBEsol against RPBE": {"on_each_member's_sign": {"agree": 4, "disagree": 0}, "on_each_pair's_order": {"agree": 5, "disagree": 0, "too_close_to_tell": 1}, "mean_difference": 0.045, "mean_absolute_difference_as_percent_of_the_mean_size": 9.7, "mean_absolute_difference_in_changes_between_members_as_percent_of_their_mean_size": 7.1}}}]}